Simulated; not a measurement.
{"formula": "SrLa2RhO6", "space_group": "P2_1/c", "property": "effective masses", "method": {"name": "r²SCAN without spin–orbit coupling or phonons, as the bare bands' conductivity masses, averaged over each edge's carriers at 300 K", "program": "The DFT code and BoltzTraP2 26.3.1", "known_error": "We have no test on magnets or on bands as narrow as its electrons', whose masses depend strongly on the functional, and whose real carriers often hop as small polarons."}, "notes": ["A carrier's mass is the harmonic mean over directions.", "The distance to the next band is the least at one k-point, among the states within 0.1 eV of the edge.", "A density-of-states mass is that of one band with both spins which would hold as many carriers.", "The moments are held in their order, which a real crystal may have lost at 300 K. Another order, even of nearly the same energy, can halve or double a heavy mass.", "Coordinates of k are in the reciprocal axes of the conventional cell.", "The remaining notes are on the crystal's structure and ground state.", "r²SCAN can choose the wrong magnetic order, or give one to a crystal that really has none."], "caution": "Some of these results are doubtful; see the notes after them.", "structure": {"cell": {"a": 5.721, "b": 6.115, "c": 10.142, "beta": 125.19}, "sites": [["La", "4e", 0.2246, 0.0586, 0.7463], ["Sr", "2a", 0, 0, 0], ["Rh", "2d", 0.5, 0, 0.5], ["O", "4e", 0.1647, 0.1754, 0.4466], ["O", "4e", 0.2498, 0.7209, 0.4193], ["O", "4e", 0.4077, 0.0632, 0.2808]], "relaxed_in": "r²SCAN", "starting_structure": "a guess, made by putting other elements into a known structure and scaling its cell"}, "values": {"electron_mass_mₑ": 19, "electron_masses_by_direction_mₑ": {"at 6° from a": 11, "along b": 29, "at 6° from the normal to the ab plane": 33}, "electron_density_of_states_mass_mₑ": 7.9, "effective_density_of_conduction_states_at_300_K_per_cm3": 5.6e+20, "conduction_bottom_at": "Γ", "distance_to_the_next_conduction_band_of_its_spin_eV": 0.0, "distance_to_the_conduction_bottom_of_the_other_spin_eV": 1.87, "hole_mass_mₑ": 2.7, "hole_masses_by_direction_mₑ": {"along b": 2.2, "at 3° from c": 2.4, "at 3° from the normal to the bc plane": 4.4}, "hole_density_of_states_mass_mₑ": 1.6, "effective_density_of_valence_states_at_300_K_per_cm3": 4.9e+19, "valence_top_at": "zone-boundary point k = (0.5, 0, −1)", "distance_to_the_next_valence_band_of_its_spin_eV": 0.03, "distance_to_the_valence_top_of_the_other_spin_eV": 0.24}, "ground_state": {"method": "r²SCAN", "program": "dft", "energy_above_hull_meV_per_atom": 68, "magnetic_order": "ferromagnetic"}, "notes_on_the_results": {"notes": ["The gap of these bands, 0.25 eV, is well under HSE06's, 1.72, but HSE06 can overstate the gaps of such compounds, so either may be the nearer.", "The real crystal may be a metal, without these band edges.", "The remaining notes are on the crystal's structure and ground state.", "The crystal's relaxation moved far from the starting structure.", "Without a U, the gap in r²SCAN of a compound with moments on an open d shell can be several times too narrow.", "The ground state leaves out spin–orbit coupling, which is strong on Rh, and can change or remove the moments, and with them the order and any gap."]}, "run_times": {"this_property": ["r²SCAN single point with band energies, 5 runs (20 atoms, 144 k-points, spin-polarised): from 69 s (bands at 63 k-points) to 2.7 min (bands at 320 k-points) on 16 vCPUs, summing to 9.3 min.", "BoltzTraP2, band interpolation and Boltzmann transport (20 atoms, 10 bands, 492 irreducible k-points): 8 s on 4 vCPUs (AMD EPYC).", "Together these used 2.5 vCPU-hours."]}}